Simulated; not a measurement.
{"formula": "In2Zr3OF12", "space_group": "R-3m", "property": "band gap", "method": {"name": "HSE06, without phonons or spin–orbit coupling, but for the values that name the coupling", "program": "dft", "known_error": "In our tests on crystals other than halides to which it gave 4 to 6 eV, HSE06 missed 14 measured band gaps by 0.4 eV on average, nearly always too narrow, and 28 edges of absorption by as much, either way."}, "notes": ["HSE06's band edges were sought on its k-mesh, at points where the ground state's bands lie at or near their edges, and where its own levels pointed to a narrower gap. So a place that symmetry doesn't fix is usually taken from those bands, and is only rough.", "Coordinates of k are in the reciprocal axes of the conventional cell."], "structure": {"cell": {"a": 7.725, "c": 29.891}, "sites": [["In", "3a", 0, 0, 0], ["In", "3b", 0, 0, 0.5], ["In", "6c", 0, 0, 0.1453], ["Zr", "18h", 0.151, 0.849, 0.2731], ["O", "6c", 0, 0, 0.2886], ["F", "18f", 0.3509, 0, 0], ["F", "18h", 0.1116, 0.8884, 0.5947], ["F", "18h", 0.1424, 0.8576, 0.2058], ["F", "18h", 0.1657, 0.8343, 0.9253]], "relaxed_in": "r²SCAN", "starting_structure": "a guess, made by putting other elements into another crystal's structure, and relaxing or resizing it with learned potentials"}, "values": {"band_gap_eV": 4.28, "gap_type": "indirect, but nearly direct", "valence_top_at": "near k = (0.34, 0.32, 0)", "conduction_bottom_at": "Γ", "least_direct_gap_eV": 4.31, "least_direct_gap_at": "near k = (0.34, 0.32, 0)", "band_gap_with_spin_orbit_eV": 4.27}, "ground_state": {"method": "r²SCAN", "program": "dft", "energy_above_hull_meV_per_atom": 0, "band_gap_eV": 3.42, "magnetic_order": "none"}, "notes_on_the_results": {"notes": ["The gap with spin–orbit coupling is HSE06's, less the 0.01 eV that the coupling takes from the gap in r²SCAN on this structure."]}, "run_times": {"this_property": ["HSE06 single point with band energies (36 atoms, 16 k-points, bands at 3 k-points): 52 s on 16 vCPUs (AMD EPYC).", "r²SCAN+SOC single point with band energies (36 atoms, 25 k-points, with a search for the band edges over many further k-points): 28 s on 16 vCPUs (AMD EPYC).", "Together these used 21 vCPU-minutes.", "Of these, the runs added for a study of the band edges with spin–orbit coupling (methods run: r²SCAN+SOC) used 7.5 vCPU-minutes.", "A calculation may also rest on runs that weren't added for it."]}}